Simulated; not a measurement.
{"material": "P4₂/mnm MgF₂(110) on P6₃mc AlN(10-10)", "family": "junctions of semiconductors and insulators", "design": {"substrate": "AlN", "film": "MgF2", "fit": 1}, "method": "One abrupt interface between two stoichiometric slabs in vacuum, at 0 K, with the film strained to the substrate. Indices are on the axes of each space group's standard setting. Each crystal was relaxed beforehand in r²SCAN+rVV10 in VASP. The learned potential PET-MAD ranked its faces and endings, and with D3 chose the arrangement, and but for magnetic metals and some other magnets set the film's thinning and inner displacements and each slab's far face, which DFT holds as they are. r²SCAN+rVV10 in our DFT code (PAW, 480 eV, dipole correction) relaxed up to 6 Å on each side of the interface, and the same atoms of each slab alone, for up to three pairs of endings. The values are those of the pair with the highest work of separation less the cost of its two cuts, which is the potential's less what the bare slabs gain in DFT. Band edges are those of the unstrained bulk crystals in HSE06, plus any spin–orbit shift from r²SCAN in VASP, lined up by the atoms' potentials in each slab's middle, and followed to the interface along any field there.", "check_against_measurements": {"summary": "The valence offsets were compared with published measurements on 103 pairs, whatever face was measured, and the conduction offsets on 40, many of them derived from measured gaps. They were 0.91 and 0.93 eV off (root mean square). Half of the valence offsets were within 0.38 eV, but 19 missed by over 1 eV, and the worst by 3.9 eV. Sorted afterwards, those with a face that is said to be made neutral by a partly filled plane, or with a warning of a field, did no better than predicting no change, and those with a gap of over 6 eV were about 1.2 eV off. The work and the dipole are unchecked. About a fifth of the library was added after this comparison: most of its magnets, ordered alloys and semimetals, every crystal of over 24 atoms, and those with Pr, Nd or a noble gas.", "properties": {"valence offset": {"bar": "missed, with a mean error in a change of 0.92 eV, against a bar of 0.35 and 1.76 for predicting no change", "least_change_taken_as_resolved": "0.95 eV"}, "conduction offset": {"bar": "missed, with a mean error in a change of 0.70 eV, against a bar of 0.35 and 1.42 for predicting no change", "least_change_taken_as_resolved": "0.95 eV"}}}, "warnings": ["Nothing tests how far the two crystals would react in time, or whether this interface could be grown. Other faces, endings or oxygen contents can give very different values."], "caution": "Some of these results are doubtful; see the notes after them.", "substrate": {"formula": "AlN", "space_group": "P6_3mc", "lattice_lengths_A": [3.102, 3.102, 4.972], "face": "(10-10)", "cells_in_the_ending": 1, "outer_planes_before_relaxing": "AlN, AlN at 0.9 Å, AlN at 2.7 Å", "on_the_relaxed_bare_face": "each element's outermost atom lies at a depth of 0.0 Å for N and 0.2 Å for Al", "hse06_gap_eV": 5.64, "r2scan_rvv10_gap_without_spin_orbit_coupling_eV": 4.88, "spin_orbit_coupling_included": false, "bare_ionisation_energy_eV": 6.85, "bare_electron_affinity_eV": 1.21}, "film": {"formula": "MgF2", "space_group": "P4_2/mnm", "lattice_lengths_A": [4.586, 4.586, 3.027], "face": "(110)", "cells_in_the_ending": 1, "outer_planes_before_relaxing": "F, Mg₂F₂ at 1.3 Å, F at 2.6 Å", "on_the_relaxed_bare_face": "each element's outermost atom lies at a depth of 0.0 Å for F and 1.1 Å for Mg", "note": "The lattice lengths are the unstrained crystal's, and the bare levels the strained film's.", "hse06_gap_eV": 9.63, "r2scan_rvv10_gap_without_spin_orbit_coupling_eV": 8.14, "spin_orbit_coupling_included": false, "bare_ionisation_energy_eV": 11.17, "bare_electron_affinity_eV": 1.54}, "fit": "3 cells of MgF₂(110) on 4 of AlN(10-10), with [001] along [1-210], in 61.7 Å² and 220 atoms; the film is strained by +2.5% and +2.2% in the plane and −0.7% along its normal", "values": {"valence_offset_eV": -4.07, "conduction_offset_eV": -0.08, "work_of_separation_J_per_m2": 1.59, "shortest_distance_across_A": 1.79, "interface_dipole_eV": 0.25, "alignment": "between types I and II, as the two conduction edges are nearly level"}, "standard_errors": {}, "definitions": {"valence_offset_eV": "The film's valence edge less the substrate's.", "conduction_offset_eV": "The film's conduction edge less the substrate's.", "work_of_separation_J_per_m2": "The energy to part the interface into two relaxed slabs, with the film still strained.", "shortest_distance_across_A": "The shortest distance between an atom of the substrate and one of the film.", "interface_dipole_eV": "How far joining raises the film's levels against the substrate's, from where a common vacuum level puts them."}, "search": ["the learned potential PET-MAD, with D3's dispersion, relaxed 32 placings, and has a work of separation of 1.70 J/m² for this one", "AlN ends, before relaxing and in one cell of its face, in AlN, AlN at 0.9 Å, AlN at 2.7 Å", "MgF₂ ends, before relaxing and in one cell of its face, in F, Mg₂F₂ at 1.3 Å, F at 2.6 Å"], "other_endings": [], "bonding": "shortest distance across 1.79 Å (F–Al, the film's atom first); contacts within 1.17 times their covalent radii and 0.7 Å of both atoms' shortest: F–Al 6.5 per nm² at 1.79–1.83 Å, Mg–N 4.9 per nm² at 2.05–2.23 Å", "structure": {"cell_A": [[3.102, 0.0, 0.0], [0.0, 19.887, 0.0], [0.0, 0.0, 50.4]], "symbols": "Al N Al N Al N Al N Al N Al N Al N Al N Al N Al N Al N Al N Al N Al N Al N Al N Al N Al N Al N Al N Al N Al N Al N Al N Al N Al N Al N Al N Al N Al N Al N Al N Al N Al N Al N Al N Al N Al N Al N Al N Al N Al N Al N Al N Al N Al N Al N Al N Al N Al N Al N Al N Al N Al N Al N Al N F Mg Mg F F F F Mg Mg F F F F Mg Mg F F F F Mg Mg F F F F Mg Mg F F F F Mg Mg F F F F Mg Mg F F F F Mg Mg F F F F Mg Mg F F F F Mg Mg F F F F Mg Mg F F F F Mg Mg F F F F Mg Mg F F F F Mg Mg F F F F Mg Mg F F F F Mg Mg F F F F Mg Mg F F F F Mg Mg F F F", "substrate_atoms": 112, "positions_from_the_learned_potential_A": [[3.1, 4.84, 6.84], [3.1, 3.09, 6.64], [1.55, 2.5, 7.41], [1.55, 0.6, 7.47], [1.55, 4.95, 9.32], [1.55, 3.06, 9.28], [3.1, 2.49, 10.17], [3.1, 0.59, 10.17], [3.1, 4.96, 11.96], [3.1, 3.07, 11.96], [1.55, 2.48, 12.86], [1.55, 0.58, 12.86], [1.55, 4.96, 14.65], [1.55, 3.07, 14.65], [0.0, 2.48, 15.55], [0.0, 0.58, 15.55], [3.1, 4.96, 17.34], [3.1, 3.07, 17.34], [1.55, 2.48, 18.23], [1.55, 0.58, 18.23], [1.56, 4.95, 20.01], [1.57, 3.04, 20.02], [0.02, 2.47, 20.92], [0.02, 0.57, 21.01], [0.02, 5.01, 22.7], [0.04, 3.09, 22.7], [1.6, 2.51, 23.51], [1.6, 0.68, 23.8], [3.1, 9.81, 6.84], [3.1, 8.06, 6.64], [1.55, 7.48, 7.41], [1.55, 5.58, 7.47], [1.55, 9.92, 9.32], [1.55, 8.04, 9.28], [3.1, 7.46, 10.17], [3.1, 5.56, 10.17], [3.1, 9.94, 11.96], [3.1, 8.04, 11.96], [1.55, 7.45, 12.86], [1.55, 5.55, 12.86], [1.55, 9.94, 14.65], [1.55, 8.04, 14.65], [0.0, 7.45, 15.55], [0.0, 5.55, 15.55], [3.1, 9.94, 17.34], [3.1, 8.04, 17.34], [1.55, 7.45, 18.23], [1.55, 5.55, 18.23], [1.53, 9.94, 20.02], [1.55, 8.05, 19.98], [0.0, 7.42, 20.83], [0.01, 5.54, 20.84], [3.03, 9.94, 22.71], [0.01, 8.07, 22.58], [1.56, 7.38, 23.31], [1.57, 5.61, 23.43], [3.1, 14.78, 6.84], [3.1, 13.03, 6.64], [1.55, 12.45, 7.41], [1.55, 10.55, 7.47], [1.55, 14.89, 9.32], [1.55, 13.01, 9.28], [3.1, 12.43, 10.17], [3.1, 10.53, 10.17], [3.1, 14.91, 11.96], [3.1, 13.01, 11.96], [1.55, 12.42, 12.86], [1.55, 10.52, 12.86], [1.55, 14.91, 14.65], [1.55, 13.01, 14.65], [0.0, 12.42, 15.55], [0.0, 10.52, 15.55], [3.1, 14.91, 17.34], [3.1, 13.01, 17.34], [1.55, 12.42, 18.23], [1.55, 10.52, 18.23], [1.55, 14.93, 20.02], [1.53, 13.03, 20.02], [3.08, 12.41, 20.89], [3.07, 10.54, 20.91], [0.0, 14.86, 22.7], [3.06, 12.97, 22.71], [1.5, 12.31, 23.51], [1.46, 10.49, 23.64], [3.1, 19.75, 6.84], [3.1, 18.0, 6.64], [1.55, 17.42, 7.41], [1.55, 15.52, 7.47], [1.55, 19.86, 9.32], [1.55, 17.98, 9.28], [3.1, 17.4, 10.17], [3.1, 15.5, 10.17], [3.1, 19.88, 11.96], [3.1, 17.98, 11.96], [1.55, 17.39, 12.86], [1.55, 15.5, 12.86], [1.55, 19.88, 14.65], [1.55, 17.98, 14.65], [0.0, 17.39, 15.55], [0.0, 15.5, 15.55], [3.1, 19.88, 17.34], [3.1, 17.98, 17.34], [1.55, 17.39, 18.23], [1.55, 15.5, 18.23], [1.57, 0.02, 20.07], [1.57, 17.99, 20.04], [0.02, 17.42, 20.92], [0.0, 15.52, 20.92], [0.04, 0.06, 22.91], [0.03, 18.0, 22.78], [1.58, 17.26, 23.47], [1.56, 15.42, 23.58], [1.75, 0.54, 43.76], [1.75, 17.11, 42.39], [0.2, 0.54, 42.63], [0.2, 18.35, 42.59], [0.2, 15.87, 42.59], [1.75, 0.54, 41.24], [1.75, 17.11, 40.48], [1.75, 0.54, 39.27], [0.2, 17.11, 39.2], [0.2, 15.11, 39.25], [0.2, 19.11, 39.24], [1.75, 17.11, 37.97], [1.75, 0.54, 37.27], [1.75, 17.11, 36.01], [0.2, 0.54, 36.01], [0.2, 18.41, 36.01], [0.2, 15.8, 36.01], [1.75, 0.54, 34.75], [1.75, 17.11, 34.05], [1.75, 0.54, 32.79], [0.2, 17.11, 32.79], [0.2, 15.1, 32.79], [0.2, 19.12, 32.79], [1.75, 17.11, 31.53], [1.75, 0.54, 30.83], [1.72, 17.13, 29.64], [0.18, 0.54, 29.5], [0.17, 18.42, 29.57], [0.17, 15.86, 29.54], [1.71, 0.51, 28.22], [1.68, 17.27, 27.7], [1.67, 0.65, 26.04], [0.12, 17.46, 26.59], [0.09, 15.5, 26.3], [0.11, 19.3, 26.27], [1.65, 17.53, 25.25], [1.75, 13.8, 43.76], [1.75, 10.48, 42.39], [0.2, 13.79, 42.63], [0.2, 11.72, 42.59], [0.2, 9.24, 42.59], [1.75, 13.79, 41.24], [1.75, 10.48, 40.48], [1.75, 13.8, 39.27], [0.2, 10.48, 39.2], [0.2, 8.48, 39.25], [0.2, 12.49, 39.24], [1.75, 10.48, 37.97], [1.75, 13.8, 37.27], [1.75, 10.48, 36.01], [0.2, 13.79, 36.01], [0.2, 11.79, 36.01], [0.2, 9.17, 36.01], [1.75, 13.79, 34.75], [1.75, 10.48, 34.05], [1.75, 13.8, 32.79], [0.2, 10.48, 32.79], [0.2, 8.47, 32.79], [0.2, 12.49, 32.79], [1.75, 10.48, 31.53], [1.75, 13.8, 30.83], [1.79, 10.48, 29.57], [0.19, 13.84, 29.44], [0.23, 11.73, 29.4], [0.23, 9.18, 29.47], [1.74, 13.88, 28.21], [2.4, 10.59, 26.55], [1.64, 14.74, 25.51], [0.88, 9.92, 25.64], [0.31, 8.28, 26.81], [1.44, 12.91, 25.19], [1.74, 8.1, 24.93], [1.75, 7.17, 43.76], [1.75, 3.85, 42.39], [0.2, 7.16, 42.63], [0.2, 5.09, 42.59], [0.2, 2.61, 42.59], [1.75, 7.16, 41.24], [1.75, 3.85, 40.48], [1.75, 7.17, 39.27], [0.2, 3.85, 39.2], [0.2, 1.85, 39.25], [0.2, 5.86, 39.24], [1.75, 3.85, 37.97], [1.75, 7.17, 37.27], [1.75, 3.85, 36.01], [0.2, 7.17, 36.01], [0.2, 5.16, 36.01], [0.2, 2.55, 36.01], [1.75, 7.16, 34.75], [1.75, 3.85, 34.05], [1.75, 7.17, 32.79], [0.2, 3.85, 32.79], [0.2, 1.84, 32.79], [0.2, 5.86, 32.79], [1.75, 3.85, 31.53], [1.75, 7.17, 30.83], [1.74, 3.82, 29.58], [0.22, 7.09, 29.61], [0.2, 5.09, 29.63], [0.19, 2.53, 29.52], [1.78, 6.9, 28.42], [1.72, 3.89, 27.6], [1.83, 7.01, 26.53], [0.16, 3.81, 26.38], [0.12, 1.87, 26.36], [0.24, 5.76, 26.29], [1.67, 3.4, 25.1]], "relaxed_positions_A": [[3.1, 4.84, 6.84], [3.1, 3.09, 6.64], [1.55, 2.5, 7.41], [1.55, 0.6, 7.47], [1.55, 4.95, 9.32], [1.55, 3.06, 9.28], [3.1, 2.49, 10.17], [3.1, 0.59, 10.17], [3.1, 4.96, 11.96], [3.1, 3.07, 11.96], [1.55, 2.48, 12.86], [1.55, 0.58, 12.86], [1.55, 4.96, 14.65], [1.55, 3.07, 14.65], [0.0, 2.48, 15.55], [0.0, 0.58, 15.55], [3.1, 4.96, 17.34], [3.1, 3.07, 17.34], [1.55, 2.48, 18.23], [1.55, 0.58, 18.23], [1.56, 4.95, 20.02], [1.57, 3.04, 20.02], [0.02, 2.47, 20.92], [0.02, 0.56, 21.02], [0.02, 5.01, 22.72], [0.04, 3.09, 22.7], [1.6, 2.51, 23.51], [1.59, 0.67, 23.81], [3.1, 9.81, 6.84], [3.1, 8.06, 6.64], [1.55, 7.48, 7.41], [1.55, 5.58, 7.47], [1.55, 9.92, 9.32], [1.55, 8.04, 9.28], [3.1, 7.46, 10.17], [3.1, 5.56, 10.17], [3.1, 9.94, 11.96], [3.1, 8.04, 11.96], [1.55, 7.45, 12.86], [1.55, 5.55, 12.86], [1.55, 9.94, 14.65], [1.55, 8.04, 14.65], [0.0, 7.45, 15.55], [0.0, 5.55, 15.55], [3.1, 9.94, 17.34], [3.1, 8.04, 17.34], [1.55, 7.45, 18.23], [1.55, 5.55, 18.23], [1.53, 9.93, 20.02], [1.55, 8.05, 19.99], [0.0, 7.42, 20.84], [0.01, 5.54, 20.86], [3.03, 9.93, 22.72], [0.01, 8.07, 22.6], [1.57, 7.37, 23.33], [1.57, 5.6, 23.48], [3.1, 14.78, 6.84], [3.1, 13.03, 6.64], [1.55, 12.45, 7.41], [1.55, 10.55, 7.47], [1.55, 14.89, 9.32], [1.55, 13.01, 9.28], [3.1, 12.43, 10.17], [3.1, 10.53, 10.17], [3.1, 14.91, 11.96], [3.1, 13.01, 11.96], [1.55, 12.42, 12.86], [1.55, 10.52, 12.86], [1.55, 14.91, 14.65], [1.55, 13.01, 14.65], [0.0, 12.42, 15.55], [0.0, 10.52, 15.55], [3.1, 14.91, 17.34], [3.1, 13.01, 17.34], [1.55, 12.42, 18.23], [1.55, 10.52, 18.23], [1.55, 14.93, 20.02], [1.53, 13.03, 20.03], [3.08, 12.41, 20.89], [3.07, 10.54, 20.92], [-0.0, 14.86, 22.7], [3.05, 12.97, 22.72], [1.49, 12.3, 23.52], [1.46, 10.49, 23.66], [3.1, 19.75, 6.84], [3.1, 18.0, 6.64], [1.55, 17.42, 7.41], [1.55, 15.52, 7.47], [1.55, 19.86, 9.32], [1.55, 17.98, 9.28], [3.1, 17.4, 10.17], [3.1, 15.5, 10.17], [3.1, 19.88, 11.96], [3.1, 17.98, 11.96], [1.55, 17.39, 12.86], [1.55, 15.5, 12.86], [1.55, 19.88, 14.65], [1.55, 17.98, 14.65], [0.0, 17.39, 15.55], [0.0, 15.5, 15.55], [3.1, 19.88, 17.34], [3.1, 17.98, 17.34], [1.55, 17.39, 18.23], [1.55, 15.5, 18.23], [1.57, 0.02, 20.07], [1.56, 17.99, 20.04], [0.01, 17.43, 20.93], [-0.0, 15.52, 20.93], [0.04, 0.07, 22.92], [0.03, 18.0, 22.78], [1.58, 17.27, 23.48], [1.55, 15.42, 23.59], [1.75, 0.54, 43.78], [1.75, 17.11, 42.41], [0.2, 0.53, 42.65], [0.2, 18.35, 42.61], [0.2, 15.87, 42.61], [1.75, 0.53, 41.26], [1.75, 17.11, 40.5], [1.75, 0.54, 39.3], [0.2, 17.11, 39.22], [0.2, 15.11, 39.27], [0.2, 19.11, 39.26], [1.75, 17.11, 37.99], [1.75, 0.54, 37.29], [1.75, 17.11, 36.03], [0.2, 0.54, 36.03], [0.2, 18.41, 36.03], [0.2, 15.8, 36.03], [1.75, 0.53, 34.77], [1.75, 17.11, 34.07], [1.75, 0.54, 32.81], [0.2, 17.11, 32.81], [0.2, 15.1, 32.81], [0.2, 19.12, 32.81], [1.75, 17.11, 31.55], [1.75, 0.54, 30.85], [1.72, 17.12, 29.65], [0.18, 0.54, 29.51], [0.17, 18.42, 29.6], [0.17, 15.85, 29.57], [1.71, 0.51, 28.25], [1.68, 17.26, 27.72], [1.67, 0.66, 26.05], [0.12, 17.46, 26.61], [0.1, 15.5, 26.32], [0.12, 19.31, 26.3], [1.65, 17.52, 25.27], [1.75, 13.8, 43.78], [1.75, 10.48, 42.41], [0.2, 13.79, 42.65], [0.2, 11.72, 42.61], [0.2, 9.24, 42.61], [1.75, 13.79, 41.26], [1.75, 10.48, 40.5], [1.75, 13.79, 39.3], [0.2, 10.48, 39.22], [0.2, 8.48, 39.27], [0.2, 12.48, 39.26], [1.75, 10.48, 37.99], [1.75, 13.8, 37.29], [1.75, 10.48, 36.03], [0.2, 13.79, 36.03], [0.2, 11.79, 36.03], [0.2, 9.17, 36.03], [1.75, 13.79, 34.77], [1.75, 10.48, 34.07], [1.75, 13.79, 32.81], [0.2, 10.48, 32.81], [0.2, 8.47, 32.81], [0.2, 12.49, 32.81], [1.75, 10.48, 31.55], [1.75, 13.8, 30.85], [1.79, 10.47, 29.57], [0.19, 13.83, 29.45], [0.23, 11.73, 29.44], [0.23, 9.18, 29.51], [1.74, 13.89, 28.24], [2.35, 10.56, 26.59], [1.65, 14.74, 25.52], [0.82, 9.9, 25.65], [0.31, 8.28, 26.85], [1.41, 12.91, 25.2], [1.73, 8.1, 24.96], [1.75, 7.17, 43.78], [1.75, 3.85, 42.41], [0.2, 7.16, 42.65], [0.2, 5.09, 42.61], [0.2, 2.61, 42.61], [1.75, 7.16, 41.26], [1.75, 3.85, 40.5], [1.75, 7.17, 39.3], [0.2, 3.85, 39.22], [0.2, 1.85, 39.27], [0.2, 5.86, 39.26], [1.75, 3.85, 37.99], [1.75, 7.17, 37.29], [1.75, 3.85, 36.03], [0.2, 7.17, 36.03], [0.2, 5.16, 36.03], [0.2, 2.55, 36.03], [1.75, 7.16, 34.77], [1.75, 3.85, 34.07], [1.75, 7.17, 32.81], [0.2, 3.85, 32.81], [0.2, 1.84, 32.81], [0.2, 5.86, 32.81], [1.75, 3.85, 31.55], [1.75, 7.17, 30.85], [1.74, 3.82, 29.59], [0.22, 7.09, 29.62], [0.2, 5.09, 29.66], [0.19, 2.54, 29.55], [1.78, 6.9, 28.45], [1.72, 3.89, 27.62], [1.82, 7.01, 26.55], [0.16, 3.81, 26.38], [0.12, 1.86, 26.41], [0.24, 5.76, 26.35], [1.67, 3.37, 25.13]], "largest_force_eV_per_A": 0.059}, "notes_on_the_results": {"warnings": ["The joined cell has rearranged, moving an atom of F in MgF₂ by 2.4 Å, and another search could end elsewhere.", "The crystals have begun to react or mix, and the values include that. These atoms have lost at least half of their shortest bonds to their own crystal, and are bonded to the other: 1 F of MgF₂ (from Mg to Al)."]}, "run_times": ["structure search with the learned potential PET-MAD and D3 (220 atoms): 639 s on 16 vCPUs (AMD EPYC).", "r²SCAN+rVV10 potentials and edges of a bulk crystal in our DFT code, 2 runs (4 to 6 atoms): 3 to 4 s each on 16 vCPUs (AMD EPYC).", "HSE06 band edges of a bulk crystal in our DFT code, 2 runs (4 to 6 atoms): 5 to 8 s each on 16 vCPUs (Intel Xeon).", "r²SCAN+rVV10 relaxation of a slab in our DFT code, 3 runs (108 to 220 atoms): 64 to 699 s each on 16 vCPUs (AMD EPYC, Intel Xeon).", "r²SCAN+rVV10 single point of a slab in our DFT code, 3 runs (108 to 220 atoms): 25 to 217 s each on 16 vCPUs (AMD EPYC, Intel Xeon)."]}